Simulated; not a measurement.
{"material": "Fd-3m MgAl₂O₄(111) on P6₃/mmc MoS₂(0001)", "family": "junctions of semiconductors and insulators", "design": {"substrate": "MoS2", "film": "MgAl2O4", "fit": 1}, "method": "One abrupt interface between two stoichiometric slabs in vacuum, at 0 K, with the film strained to the substrate. Indices are on the axes of each space group's standard setting. Each crystal was relaxed beforehand in r²SCAN+rVV10 in VASP. The learned potential PET-MAD ranked its faces and endings, and with D3 chose the arrangement, and but for magnetic metals and some other magnets set the film's thinning and inner displacements and each slab's far face, which DFT holds as they are. r²SCAN+rVV10 in our DFT code (PAW, 480 eV, dipole correction) relaxed up to 6 Å on each side of the interface, and the same atoms of each slab alone, for up to three pairs of endings. The values are those of the pair with the highest work of separation less the cost of its two cuts, which is the potential's less what the bare slabs gain in DFT. Band edges are those of the unstrained bulk crystals in HSE06, plus any spin–orbit shift from r²SCAN in VASP, lined up by the atoms' potentials in each slab's middle, and followed to the interface along any field there.", "check_against_measurements": {"summary": "The valence offsets were compared with published measurements on 103 pairs, whatever face was measured, and the conduction offsets on 40, many of them derived from measured gaps. They were 0.91 and 0.93 eV off (root mean square). Half of the valence offsets were within 0.38 eV, but 19 missed by over 1 eV, and the worst by 3.9 eV. Sorted afterwards, those with a face that is said to be made neutral by a partly filled plane, or with a warning of a field, did no better than predicting no change, and those with a gap of over 6 eV were about 1.2 eV off. The work and the dipole are unchecked. About a fifth of the library was added after this comparison: most of its magnets, ordered alloys and semimetals, every crystal of over 24 atoms, and those with Pr, Nd or a noble gas.", "properties": {"valence offset": {"bar": "missed, with a mean error in a change of 0.92 eV, against a bar of 0.35 and 1.76 for predicting no change", "least_change_taken_as_resolved": "0.95 eV"}, "conduction offset": {"bar": "missed, with a mean error in a change of 0.70 eV, against a bar of 0.35 and 1.42 for predicting no change", "least_change_taken_as_resolved": "0.95 eV"}}}, "known_limit": "Our DFT code often warns that a k-mesh, which is shifted off Γ, lacks the crystal's symmetry. For 107 bulk crystals with that warning, the HSE06 gaps were within 0.1 eV of VASP's. Its effect on the slabs is untested.", "warnings": ["Nothing tests how far the two crystals would react in time, or whether this interface could be grown. Other faces, endings or oxygen contents can give very different values."], "caution": "Some of these results are doubtful; see the notes after them.", "substrate": {"formula": "MoS2", "space_group": "P6_3/mmc", "lattice_lengths_A": [3.175, 3.175, 12.402], "face": "(0001)", "cells_in_the_ending": 1, "outer_planes_before_relaxing": "S, Mo at 1.6 Å", "on_the_relaxed_bare_face": "each element's outermost atom lies at a depth of 0.0 Å for S and 1.6 Å for Mo", "hse06_gap_eV": 1.45, "r2scan_rvv10_gap_without_spin_orbit_coupling_eV": 1.01, "spin_orbit_coupling_included": true, "bare_ionisation_energy_eV": 5.73, "bare_electron_affinity_eV": 4.29}, "film": {"formula": "MgAl2O4", "space_group": "Fd-3m", "lattice_lengths_A": [8.062, 8.062, 8.062], "face": "(111)", "cells_in_the_ending": 2, "outer_planes_before_relaxing": "Al, Mg₂ at 0.6 Å, O₈ at 1.3 Å, Al₆ at 2.3 Å", "on_the_relaxed_bare_face": "each element's outermost atom lies at a depth of 0.0 Å for Al, 0.3 Å for Mg and 0.8 Å for O", "note": "The lattice lengths are the unstrained crystal's, and the bare levels the strained film's.", "hse06_gap_eV": 7.27, "r2scan_rvv10_gap_without_spin_orbit_coupling_eV": 6.22, "spin_orbit_coupling_included": false, "bare_ionisation_energy_eV": 5.16, "bare_electron_affinity_eV": -2.11}, "fit": "2 cells of MgAl₂O₄(111) on 6 of MoS₂(0001), with [1-10] along [1-100], in 52.4 Å² and 184 atoms; the film is strained by −3.5% and −3.5% in the plane and +1.7% along its normal", "values": {"valence_offset_eV": -0.33, "conduction_offset_eV": 5.49, "work_of_separation_J_per_m2": 0.91, "shortest_distance_across_A": 2.33, "interface_dipole_eV": -0.9, "alignment": "straddling (type I), with the lower conduction edge in MoS₂ and the higher valence edge in MoS₂"}, "standard_errors": {}, "definitions": {"valence_offset_eV": "The film's valence edge less the substrate's.", "conduction_offset_eV": "The film's conduction edge less the substrate's.", "work_of_separation_J_per_m2": "The energy to part the interface into two relaxed slabs, with the film still strained.", "shortest_distance_across_A": "The shortest distance between an atom of the substrate and one of the film.", "interface_dipole_eV": "How far joining raises the film's levels against the substrate's, from where a common vacuum level puts them."}, "search": ["the learned potential PET-MAD, with D3's dispersion, relaxed 32 placings, and has a work of separation of 1.18 J/m² for this one", "MoS₂ ends, before relaxing and in one cell of its face, in S, Mo at 1.6 Å", "MgAl₂O₄(111) is made neutral by a partly filled outer plane, and ends, before relaxing and in 2 cells of its face, in Al, Mg₂ at 0.6 Å, O₈ at 1.3 Å, Al₆ at 2.3 Å"], "other_endings": [], "bonding": "shortest distance across 2.33 Å (Al–S, the film's atom first); contacts within 1.17 times their covalent radii and 0.7 Å of both atoms' shortest: Al–S 1.9 per nm² at 2.33 Å, Mg–S 3.8 per nm² at 2.58–2.59 Å", "structure": {"cell_A": [[0.0, 5.499, 0.0], [-9.524, 0.0, 0.0], [0.0, 0.0, 56.0]], "symbols": "S Mo S S Mo S S Mo S S Mo S S Mo S S Mo S S Mo S S Mo S S Mo S S Mo S S Mo S S Mo S S Mo S S Mo S S Mo S S Mo S S Mo S S Mo S S Mo S S Mo S S Mo S S Mo S S Mo S S Mo S Al Mg Mg O O O O O O O O Al Al Al Al Al Al O O O O O O O O Mg Mg Al Al Mg Mg O O O O O O O O Al Al Al Al Al Al O O O O O O O O Mg Mg Al Al Mg Mg O O O O O O O O Al Al Al Al Al Al O O O O O O O O Mg Mg Al Al Mg Mg O O O O O O O O Al Al Al Al Al Al O O O O O O O O Mg Mg Al", "substrate_atoms": 72, "positions_from_the_learned_potential_A": [[-4.76, 0.92, 6.83], [-6.35, 1.83, 8.39], [-4.76, 0.92, 9.94], [-6.35, 1.83, 12.99], [-4.76, 0.92, 14.55], [-6.35, 1.83, 16.1], [-4.76, 0.92, 19.19], [-6.35, 1.83, 20.75], [-4.76, 0.92, 22.3], [-6.35, 1.84, 25.28], [-4.78, 0.96, 26.86], [-6.37, 1.84, 28.43], [-6.35, 3.67, 6.83], [-7.94, 4.58, 8.39], [-6.35, 3.67, 9.94], [-7.94, 4.58, 12.99], [-6.35, 3.67, 14.55], [-7.94, 4.58, 16.1], [-6.35, 3.67, 19.19], [-7.94, 4.58, 20.75], [-6.35, 3.67, 22.3], [-7.94, 4.58, 25.31], [-6.37, 3.63, 26.86], [-7.95, 4.58, 28.37], [-1.59, 0.92, 6.83], [-3.18, 1.83, 8.39], [-1.59, 0.92, 9.94], [-3.17, 1.83, 12.99], [-1.59, 0.92, 14.55], [-3.17, 1.83, 16.1], [-1.59, 0.92, 19.19], [-3.17, 1.83, 20.75], [-1.59, 0.92, 22.3], [-3.17, 1.84, 25.31], [-1.56, 0.9, 26.86], [-3.15, 1.83, 28.39], [-3.18, 3.67, 6.83], [-4.76, 4.58, 8.39], [-3.18, 3.67, 9.94], [-4.76, 4.58, 12.99], [-3.17, 3.67, 14.55], [-4.76, 4.58, 16.1], [-3.17, 3.67, 19.19], [-4.76, 4.58, 20.75], [-3.17, 3.67, 22.3], [-4.76, 4.59, 25.32], [-3.13, 3.67, 26.86], [-4.76, 4.59, 28.38], [-7.94, 0.92, 6.83], [-0.0, 1.83, 8.39], [-7.94, 0.92, 9.94], [-0.0, 1.83, 12.99], [-7.94, 0.92, 14.55], [-0.0, 1.83, 16.1], [-7.94, 0.92, 19.19], [-0.0, 1.83, 20.75], [-7.94, 0.92, 22.3], [-9.52, 1.82, 25.29], [-7.93, 0.94, 26.86], [-9.52, 1.83, 28.42], [-0.0, 3.67, 6.83], [-1.59, 4.58, 8.39], [-0.0, 3.67, 9.94], [-1.59, 4.58, 12.99], [-0.0, 3.67, 14.55], [-1.59, 4.58, 16.1], [-0.0, 3.67, 19.19], [-1.59, 4.58, 20.75], [-0.0, 3.67, 22.3], [-1.58, 4.58, 25.29], [-0.02, 3.65, 26.85], [-1.56, 4.58, 28.43], [-6.36, 1.83, 49.17], [-3.06, 1.83, 48.81], [-8.09, 4.58, 48.79], [-2.37, 3.29, 48.04], [-4.88, 1.83, 48.31], [-2.37, 0.38, 48.04], [-7.09, 0.56, 48.29], [-0.13, 4.58, 47.99], [-7.08, 3.11, 48.3], [-0.0, 1.83, 48.01], [-4.8, 4.59, 48.01], [-5.52, 3.27, 47.02], [-8.06, 1.83, 47.0], [-5.52, 0.4, 47.02], [-0.85, 0.45, 47.1], [-3.16, 4.58, 47.12], [-0.85, 3.21, 47.1], [-6.37, 1.84, 46.2], [-1.63, 4.58, 46.03], [-4.11, 0.34, 45.86], [-1.41, 1.83, 45.87], [-4.11, 3.33, 45.86], [-8.79, 3.06, 45.86], [-6.25, 4.58, 45.91], [-8.79, 0.61, 45.86], [-3.15, 1.84, 45.21], [-7.99, 4.58, 45.17], [-0.02, 1.83, 44.67], [-4.77, 4.58, 44.66], [-6.37, 1.83, 44.21], [-1.6, 4.58, 44.16], [-5.49, 3.34, 43.41], [-8.11, 1.84, 43.41], [-5.5, 0.33, 43.41], [-0.73, 0.59, 43.41], [-3.35, 4.58, 43.41], [-0.73, 3.08, 43.41], [-3.19, 1.83, 43.26], [-7.95, 4.58, 43.26], [-8.75, 3.21, 42.28], [-1.61, 1.83, 42.29], [-8.75, 0.46, 42.28], [-3.99, 0.46, 42.28], [-6.37, 4.58, 42.29], [-3.99, 3.21, 42.28], [-0.02, 1.83, 41.31], [-4.78, 4.58, 41.31], [-7.24, 0.32, 41.16], [-4.62, 1.84, 41.16], [-7.24, 3.34, 41.16], [-2.48, 3.07, 41.16], [-9.38, 4.59, 41.16], [-2.48, 0.59, 41.16], [-6.37, 1.83, 40.45], [-1.61, 4.58, 40.45], [-3.19, 1.84, 39.92], [-7.95, 4.58, 39.92], [-0.02, 1.83, 39.39], [-4.78, 4.58, 39.39], [-8.67, 3.34, 38.68], [-1.76, 1.84, 38.68], [-8.67, 0.33, 38.68], [-3.91, 0.59, 38.68], [-6.53, 4.58, 38.68], [-3.91, 3.08, 38.68], [-6.37, 1.83, 38.53], [-1.6, 4.58, 38.53], [-2.4, 3.21, 37.55], [-4.78, 1.83, 37.55], [-2.4, 0.46, 37.55], [-7.16, 0.46, 37.55], [-0.02, 4.58, 37.55], [-7.16, 3.21, 37.55], [-3.19, 1.83, 36.57], [-7.96, 4.58, 36.57], [-0.89, 0.32, 36.42], [-7.8, 1.84, 36.42], [-0.89, 3.34, 36.43], [-5.65, 3.07, 36.42], [-3.04, 4.59, 36.42], [-5.65, 0.59, 36.43], [-0.02, 1.83, 35.67], [-4.78, 4.58, 35.63], [-6.38, 1.83, 35.17], [-1.6, 4.58, 35.16], [-3.16, 1.83, 34.65], [-7.99, 4.58, 34.62], [-2.35, 3.35, 33.97], [-4.91, 1.83, 33.94], [-2.35, 0.31, 33.97], [-7.05, 0.58, 33.97], [-0.21, 4.58, 33.96], [-7.05, 3.08, 33.97], [-9.52, 1.83, 33.79], [-4.78, 4.58, 33.67], [-5.62, 3.15, 32.82], [-7.98, 1.83, 32.72], [-5.62, 0.51, 32.82], [-0.79, 0.46, 32.73], [-3.11, 4.58, 32.83], [-0.79, 3.2, 32.73], [-6.35, 1.83, 31.84], [-1.63, 4.58, 31.83], [-4.06, 0.36, 31.58], [-1.51, 1.83, 31.82], [-4.07, 3.3, 31.58], [-8.78, 3.12, 31.78], [-6.26, 4.58, 31.58], [-8.78, 0.53, 31.78], [-3.08, 1.83, 31.0], [-8.07, 4.58, 30.98], [-4.79, 4.58, 30.7]], "relaxed_positions_A": [[-4.76, 0.92, 6.83], [-6.35, 1.83, 8.39], [-4.76, 0.92, 9.94], [-6.35, 1.83, 12.99], [-4.76, 0.92, 14.55], [-6.35, 1.83, 16.1], [-4.76, 0.92, 19.19], [-6.35, 1.83, 20.75], [-4.76, 0.92, 22.3], [-6.36, 1.83, 25.32], [-4.79, 0.97, 26.9], [-6.37, 1.83, 28.49], [-6.35, 3.67, 6.83], [-7.94, 4.58, 8.39], [-6.35, 3.67, 9.94], [-7.94, 4.58, 12.99], [-6.35, 3.67, 14.55], [-7.94, 4.58, 16.1], [-6.35, 3.67, 19.19], [-7.94, 4.58, 20.75], [-6.35, 3.67, 22.3], [-7.95, 4.58, 25.36], [-6.37, 3.62, 26.9], [-7.95, 4.58, 28.42], [-1.59, 0.92, 6.83], [-3.18, 1.83, 8.39], [-1.59, 0.92, 9.94], [-3.17, 1.83, 12.99], [-1.59, 0.92, 14.55], [-3.17, 1.83, 16.1], [-1.59, 0.92, 19.19], [-3.17, 1.83, 20.75], [-1.59, 0.92, 22.3], [-3.16, 1.83, 25.35], [-1.57, 0.9, 26.91], [-3.16, 1.83, 28.44], [-3.18, 3.67, 6.83], [-4.76, 4.58, 8.39], [-3.18, 3.67, 9.94], [-4.76, 4.58, 12.99], [-3.17, 3.67, 14.55], [-4.76, 4.58, 16.1], [-3.17, 3.67, 19.19], [-4.76, 4.58, 20.75], [-3.17, 3.67, 22.3], [-4.76, 4.59, 25.37], [-3.14, 3.66, 26.9], [-4.77, 4.59, 28.41], [-7.94, 0.92, 6.83], [-0.0, 1.83, 8.39], [-7.94, 0.92, 9.94], [0.0, 1.83, 12.99], [-7.94, 0.92, 14.55], [0.0, 1.83, 16.1], [-7.94, 0.92, 19.19], [0.0, 1.83, 20.75], [-7.94, 0.92, 22.3], [-9.53, 1.83, 25.34], [-7.94, 0.94, 26.9], [-9.53, 1.82, 28.49], [-0.0, 3.67, 6.83], [-1.59, 4.58, 8.39], [-0.0, 3.67, 9.94], [-1.59, 4.58, 12.99], [0.0, 3.67, 14.55], [-1.59, 4.58, 16.1], [0.0, 3.67, 19.19], [-1.59, 4.58, 20.75], [0.0, 3.67, 22.3], [-1.58, 4.58, 25.34], [-0.02, 3.64, 26.91], [-1.58, 4.58, 28.48], [-6.36, 1.83, 49.18], [-3.05, 1.83, 48.82], [-8.09, 4.58, 48.8], [-2.37, 3.29, 48.05], [-4.87, 1.83, 48.32], [-2.37, 0.38, 48.05], [-7.08, 0.55, 48.3], [-0.13, 4.58, 48.0], [-7.08, 3.11, 48.31], [0.0, 1.83, 48.02], [-4.8, 4.58, 48.02], [-5.52, 3.27, 47.04], [-8.06, 1.83, 47.01], [-5.52, 0.4, 47.03], [-0.85, 0.45, 47.11], [-3.16, 4.58, 47.14], [-0.85, 3.21, 47.11], [-6.36, 1.83, 46.21], [-1.63, 4.58, 46.04], [-4.1, 0.34, 45.87], [-1.41, 1.83, 45.88], [-4.1, 3.33, 45.88], [-8.79, 3.06, 45.88], [-6.25, 4.58, 45.92], [-8.79, 0.6, 45.88], [-3.15, 1.83, 45.23], [-7.99, 4.58, 45.18], [-0.02, 1.83, 44.68], [-4.77, 4.58, 44.67], [-6.37, 1.83, 44.22], [-1.6, 4.58, 44.17], [-5.49, 3.34, 43.42], [-8.11, 1.83, 43.42], [-5.49, 0.32, 43.42], [-0.73, 0.59, 43.42], [-3.35, 4.58, 43.42], [-0.73, 3.07, 43.42], [-3.19, 1.83, 43.28], [-7.95, 4.58, 43.28], [-8.75, 3.21, 42.3], [-1.6, 1.83, 42.3], [-8.75, 0.46, 42.3], [-3.99, 0.46, 42.3], [-6.37, 4.58, 42.3], [-3.98, 3.21, 42.3], [-0.02, 1.83, 41.32], [-4.78, 4.58, 41.32], [-7.24, 0.32, 41.17], [-4.62, 1.83, 41.17], [-7.24, 3.34, 41.17], [-2.48, 3.07, 41.17], [-9.38, 4.58, 41.17], [-2.47, 0.59, 41.17], [-6.37, 1.83, 40.46], [-1.6, 4.58, 40.46], [-3.19, 1.83, 39.93], [-7.95, 4.58, 39.93], [-0.02, 1.83, 39.4], [-4.78, 4.58, 39.4], [-8.67, 3.34, 38.69], [-1.76, 1.83, 38.69], [-8.67, 0.32, 38.69], [-3.9, 0.59, 38.69], [-6.52, 4.58, 38.69], [-3.91, 3.07, 38.69], [-6.36, 1.83, 38.54], [-1.6, 4.58, 38.54], [-2.4, 3.21, 37.56], [-4.78, 1.83, 37.56], [-2.4, 0.46, 37.56], [-7.16, 0.46, 37.56], [-0.02, 4.58, 37.56], [-7.16, 3.21, 37.56], [-3.19, 1.83, 36.59], [-7.95, 4.58, 36.59], [-0.89, 0.32, 36.44], [-7.8, 1.83, 36.44], [-0.89, 3.34, 36.44], [-5.65, 3.07, 36.44], [-3.03, 4.58, 36.44], [-5.65, 0.59, 36.44], [-0.02, 1.83, 35.71], [-4.78, 4.58, 35.68], [-6.38, 1.83, 35.21], [-1.59, 4.58, 35.19], [-3.16, 1.83, 34.69], [-7.99, 4.58, 34.66], [-2.34, 3.34, 33.96], [-4.9, 1.83, 33.94], [-2.34, 0.32, 33.96], [-7.06, 0.58, 33.97], [-0.2, 4.58, 33.95], [-7.06, 3.08, 33.97], [-9.53, 1.83, 33.81], [-4.78, 4.58, 33.68], [-5.62, 3.15, 32.84], [-7.97, 1.83, 32.76], [-5.62, 0.51, 32.84], [-0.79, 0.46, 32.76], [-3.11, 4.58, 32.85], [-0.79, 3.2, 32.76], [-6.34, 1.83, 31.84], [-1.63, 4.58, 31.82], [-4.06, 0.36, 31.59], [-1.47, 1.83, 31.8], [-4.06, 3.3, 31.59], [-8.78, 3.11, 31.78], [-6.27, 4.58, 31.59], [-8.78, 0.55, 31.78], [-3.08, 1.83, 31.03], [-8.06, 4.58, 31.0], [-4.79, 4.58, 30.73]], "largest_force_eV_per_A": 0.069}, "notes_on_the_results": {"warnings": ["The slab of MgAl₂O₄ carries a field, by which its levels are put 0.29 eV lower at the interface than in its middle. The values are less sure for that.", "Alone, the slab of MgAl₂O₄ has states deep in its gap, as a face that isn't fully reconstructed does. Its bare levels, the dipole and the work may therefore be far from a real surface's, and so may the line-up where the crystals hardly bond.", "The joined cell has next to no gap in r²SCAN, so the offsets depend on how the states there are filled."]}, "run_times": ["structure search with the learned potential PET-MAD and D3 (184 atoms): 371 s on 16 vCPUs (AMD EPYC).", "r²SCAN+rVV10 potentials and edges of a bulk crystal in our DFT code, 2 runs (6 to 14 atoms): 4 to 5 s each on 16 vCPUs (AMD EPYC, Intel Xeon).", "HSE06 band edges of a bulk crystal in our DFT code, 2 runs (6 to 14 atoms): 6 to 11 s each on 16 vCPUs (AMD EPYC, Intel Xeon).", "r²SCAN+rVV10 relaxation of a slab in our DFT code, 3 runs (72 to 184 atoms): 30 to 570 s each on 16 vCPUs (AMD EPYC).", "r²SCAN+rVV10 single point of a slab in our DFT code, 3 runs (72 to 184 atoms): 18 to 355 s each on 16 vCPUs (AMD EPYC)."]}